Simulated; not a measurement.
{"formula": "TlOsOCl4", "space_group": "C2/m", "property": "altermagnetism and spin splitting", "method": {"name": "r²SCAN+rVV10", "program": "dft", "known_error": "Its classing of a given order agreed with a second analysis for all 137 antiferromagnets in our tests, so it is as sure as the calculated order and structure."}, "notes": ["These values belong to the calculated collinear order, which may well not be the real one, and another order would have others.", "The values leave out spin–orbit coupling.", "The remaining notes are on the crystal's structure and ground state.", "The ground state's two gaps alone don't show whether spin–orbit coupling has inverted the bands.", "Without a U, the gap in r²SCAN+rVV10 of a compound with moments on an open d shell can be several times too narrow.", "The magnetic orders were compared without spin–orbit coupling, which is strong on Os, and can change which is lowest.", "r²SCAN+rVV10 can choose the wrong magnetic order, or give one to a crystal that really has none."], "caution": "The crystal's structure or ground state is in some doubt; see the notes after the results.", "values": {"is_altermagnet": false, "largest_spin_moment_within_a_sphere_μB": 0.81}, "structure": {"cell": {"a": 11.926, "b": 3.726, "c": 7.319, "beta": 108.94}, "sites": [["Tl", "2a", 0, 0, 0], ["Os", "2d", 0, 0.5, 0.5], ["O", "2c", 0, 0, 0.5], ["Cl", "4i", 0.3509, 0, 0.1975], ["Cl", "4i", 0.3588, 0, 0.6577]], "relaxed_in": "r²SCAN+rVV10", "starting_structure": "a guess, made by putting other elements into another crystal's structure, and relaxing or resizing it with learned potentials"}, "ground_state": {"method": "r²SCAN+rVV10", "program": "dft", "energy_above_hull_meV_per_atom": 0, "magnetic_order": "antiferromagnetic"}, "notes_on_the_results": {"notes": ["In the calculated order, spins are opposed in all of the Os–Os pairs at 3.73 Å. The real crystal's pattern can be another.", "It isn't an altermagnet, since a translation takes one spin's atoms to the other's, which makes the two spins' bands the same at every k-point. None of the orders that were searched is one.", "The remaining notes are on the crystal's structure and ground state.", "Against the structure on which the magnetic orders were first compared, the lowest one's relaxation strains the crystal by up to 1.2%."]}}